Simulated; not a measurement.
{"formula": "Be2Cm2GeO7", "space_group": "P-42_1m", "property": "magnetic ground state among collinear orders", "method": {"name": "r²SCAN", "program": "dft", "known_error": "On compounds of Ce, Yb and the actinides in our tests, it told rightly whether a magnet has a net moment or is an antiferromagnet in 29 of 41, and gave moments to 30 of 43 that have no magnetic order."}, "notes": ["The moments are spins alone, and a site's is that within a sphere whose radius is about 0.4 of its atom's shortest bond.", "The values with spin–orbit coupling rest on a further run, with no atom moved and the spins started along c. All the others leave it out.", "Nearly all the compounds of Cm from which the hull is built are copies of like elements' compounds, so a missing competing phase is likelier than usual.", "The gap in r²SCAN is typically 20 to 30% too narrow, by our tests.", "With spin–orbit coupling a gap in r²SCAN is usually too narrow, so it needn't be nearer the real one than the gap without."], "caution": "Some of these results are doubtful; see the notes after them.", "structure": {"cell": {"a": 7.549, "c": 4.882}, "sites": [["Be", "4e", 0.1342, 0.6342, 0.0417], ["Cm", "4e", 0.3412, 0.8412, 0.4958], ["Ge", "2a", 0, 0, 0], ["O", "2c", 0, 0.5, 0.1713], ["O", "4e", 0.1426, 0.6426, 0.7184], ["O", "8f", 0.0786, 0.8273, 0.2055]], "relaxed_in": "r²SCAN", "starting_structure": "a guess, made by putting other elements into another crystal's structure, with its cell estimated from like compounds, by learned potentials and a fit to DFT's volumes"}, "values": {"magnetic_order": "antiferromagnetic", "kind_of_order_is_decided_in_this_method": true, "net_moment_μB_per_formula_unit": 0.0, "site_moments_μB": {"Cm": [6.42, -6.42]}, "with_spin_orbit": {"sizes_of_spin_moments_μB": {"Cm": 6.24}}, "without_it_on_the_same_k_points": {"sizes_of_spin_moments_μB": {"Cm": 6.42}}, "list_of_orders": [{"order": "spins opposed in all of the Cm–Cm pairs at 3.39 Å, half at 4.02 Å, all at 4.88 Å and all at 5.68 Å", "energy_meV_per_magnetic_atom": -8.9}, {"order": "spins opposed in all of the Cm–Cm pairs at 3.39 Å, half at 4.02 Å, all at 4.88 Å and none at 5.68 Å", "energy_meV_per_magnetic_atom": -8.8}, {"order": "the ground state's order (spins opposed in all of the Cm–Cm pairs at 3.39 Å, half at 4.02 Å, none at 4.88 Å and all at 5.68 Å)", "energy_meV_per_magnetic_atom": -8.8}, {"order": "spins opposed in all of the Cm–Cm pairs at 3.39 Å, half at 4.02 Å, none at 4.88 Å and none at 5.68 Å", "energy_meV_per_magnetic_atom": -8.7}, {"order": "parallel spins", "energy_meV_per_magnetic_atom": 0}]}, "ground_state": {"method": "r²SCAN", "program": "dft", "energy_above_hull_meV_per_atom": 0}, "notes_on_the_results": {"notes": ["By their coarse meshes of k-points, the list's energies can be several meV off.", "Spins are opposed in all of the Cm–Cm pairs at 3.39 Å and in half at 4.02 Å. The spins form alternating (100) layers, 1.4 to 2.4 Å apart.", "This is the lowest state found from 11 collinear starts. The list's distances and energies, per Cm, are from rougher runs with fewer k-points, on the structure relaxed from parallel spins. With the full k-points, and relaxed only where that promised a gain, this state lies 8.8 meV per Cm below parallel spins. Relaxing this order promised next to no gain, so its structure is the one to which the parallel start relaxed. The order that is lowest in the list has no final run to set against this one, so the pattern of the opposed spins is in doubt. The list leaves out further states, from −5.6 up."]}}